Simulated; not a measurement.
{"material": "P2/c GdTaO₄(11-1) on Fm-3m Rb₂PtCl₆(100)", "family": "junctions of semiconductors and insulators", "design": {"substrate": "Rb2PtCl6", "film": "GdTaO4", "fit": 1}, "method": "One abrupt interface between two stoichiometric slabs in vacuum, at 0 K, with the film strained to the substrate. Indices are on the axes of each space group's standard setting. Each crystal was relaxed beforehand in r²SCAN+rVV10 in VASP. The learned potential PET-MAD ranked its faces and endings, and with D3 chose the arrangement, and but for magnetic metals and some other magnets set the film's thinning and inner displacements and each slab's far face, which DFT holds as they are. r²SCAN+rVV10 in our DFT code (PAW, 480 eV, dipole correction) relaxed up to 6 Å on each side of the interface, and the same atoms of each slab alone, for up to three pairs of endings. The values are those of the pair with the highest work of separation less the cost of its two cuts, which is the potential's less what the bare slabs gain in DFT. Band edges are those of the unstrained bulk crystals in HSE06, plus any spin–orbit shift from r²SCAN in VASP, lined up by the atoms' potentials in each slab's middle, and followed to the interface along any field there.", "check_against_measurements": {"summary": "The valence offsets were compared with published measurements on 103 pairs, whatever face was measured, and the conduction offsets on 40, many of them derived from measured gaps. They were 0.91 and 0.93 eV off (root mean square). Half of the valence offsets were within 0.38 eV, but 19 missed by over 1 eV, and the worst by 3.9 eV. Sorted afterwards, those with a face that is said to be made neutral by a partly filled plane, or with a warning of a field, did no better than predicting no change, and those with a gap of over 6 eV were about 1.2 eV off. The work and the dipole are unchecked. About a fifth of the library was added after this comparison: most of its magnets, ordered alloys and semimetals, every crystal of over 24 atoms, and those with Pr, Nd or a noble gas.", "properties": {"valence offset": {"bar": "missed, with a mean error in a change of 0.92 eV, against a bar of 0.35 and 1.76 for predicting no change", "least_change_taken_as_resolved": "0.95 eV"}, "conduction offset": {"bar": "missed, with a mean error in a change of 0.70 eV, against a bar of 0.35 and 1.42 for predicting no change", "least_change_taken_as_resolved": "0.95 eV"}}}, "known_limit": "Where our DFT code holds a lanthanide's 4f shell in the core, it uses pslibrary's PAW files with an added f projector. That projector was set by agreement with VASP, so a repeat in VASP isn't wholly independent. Our DFT code often warns that a k-mesh, which is shifted off Γ, lacks the crystal's symmetry. For 107 bulk crystals with that warning, the HSE06 gaps were within 0.1 eV of VASP's. Its effect on the slabs is untested.", "warnings": ["The 4f electrons of Gd are held in the core, as for a trivalent atom, by pslibrary's PAW files with an added f projector that was set by agreement with VASP.", "Nothing tests how far the two crystals would react in time, or whether this interface could be grown. Other faces, endings or oxygen contents can give very different values."], "caution": "Some of these results are doubtful; see the notes after them.", "substrate": {"formula": "Rb2PtCl6", "space_group": "Fm-3m", "lattice_lengths_A": [9.836, 9.836, 9.836], "face": "(100)", "cells_in_the_ending": 1, "outer_planes_before_relaxing": "RbCl, PtCl₄ at 2.5 Å (the cut goes through a plane of Rb₂Cl₂, and leaves it partly filled, with RbCl)", "on_the_relaxed_bare_face": "each element's outermost atom lies at a depth of 0.0 Å for Cl, 0.3 Å for Rb and 2.3 Å for Pt", "hse06_gap_eV": 3.02, "r2scan_rvv10_gap_without_spin_orbit_coupling_eV": 2.03, "spin_orbit_coupling_included": true, "bare_ionisation_energy_eV": 6.34, "bare_electron_affinity_eV": 3.33}, "film": {"formula": "GdTaO4", "space_group": "P2/c", "lattice_lengths_A": [5.141, 5.462, 5.326], "face": "(11-1)", "cells_in_the_ending": 1, "outer_planes_before_relaxing": "O₃, Gd₂TaO at 1.0 Å, TaO at 1.3 Å, O₃ at 2.0 Å", "on_the_relaxed_bare_face": "each element's outermost atom lies at a depth of 0.0 Å for O, 1.2 Å for Ta and 1.2 Å for Gd", "note": "The lattice lengths are the unstrained crystal's, and the bare levels the strained film's.", "hse06_gap_eV": 5.6, "r2scan_rvv10_gap_without_spin_orbit_coupling_eV": 4.54, "spin_orbit_coupling_included": true, "bare_ionisation_energy_eV": 8.17, "bare_electron_affinity_eV": 2.57}, "fit": "2 cells of GdTaO₄(11-1) on 2 of Rb₂PtCl₆(100), with [101] along [011], in 96.7 Å² and 216 atoms; the film is strained by +3.8% and −0.3% in the plane and −1.1% along its normal", "values": {"valence_offset_eV": -0.89, "conduction_offset_eV": 1.7, "work_of_separation_J_per_m2": 0.28, "shortest_distance_across_A": 2.83, "interface_dipole_eV": 0.94, "alignment": "straddling (type I), with the lower conduction edge in Rb₂PtCl₆ and the higher valence edge in Rb₂PtCl₆"}, "standard_errors": {}, "definitions": {"valence_offset_eV": "The film's valence edge less the substrate's.", "conduction_offset_eV": "The film's conduction edge less the substrate's.", "work_of_separation_J_per_m2": "The energy to part the interface into two relaxed slabs, with the film still strained.", "shortest_distance_across_A": "The shortest distance between an atom of the substrate and one of the film.", "interface_dipole_eV": "How far joining raises the film's levels against the substrate's, from where a common vacuum level puts them."}, "search": ["the learned potential PET-MAD, with D3's dispersion, relaxed 32 placings, and has a work of separation of 0.28 J/m² for this one", "Rb₂PtCl₆ ends, before relaxing and in one cell of its face, in RbCl, PtCl₄ at 2.5 Å (the cut goes through a plane of Rb₂Cl₂, and leaves it partly filled, with RbCl)", "GdTaO₄ ends, before relaxing and in one cell of its face, in O₃, Gd₂TaO at 1.0 Å, TaO at 1.3 Å, O₃ at 2.0 Å", "the potential has no spin, and was given Y in place of Gd"], "other_endings": [], "bonding": "shortest distance across 2.83 Å (O–Rb, the film's atom first); contacts within 1.17 times their covalent radii and 0.7 Å of both atoms' shortest: O–Rb 5.2 per nm² at 2.83–3.21 Å, Gd–Cl 1.0 per nm² at 2.99 Å, Ta–Cl 1.0 per nm² at 3.04 Å", "structure": {"cell_A": [[6.955, 0.0, 0.0], [0.0, 13.91, 0.0], [0.0, 0.0, 53.76]], "symbols": "Rb Cl Pt Cl Cl Cl Cl Cl Rb Rb Cl Pt Cl Cl Cl Cl Cl Rb Rb Cl Pt Cl Cl Cl Cl Cl Rb Rb Cl Pt Cl Cl Cl Cl Cl Rb Rb Cl Pt Cl Cl Cl Cl Cl Rb Rb Cl Pt Cl Cl Cl Cl Cl Rb Rb Cl Pt Cl Cl Cl Cl Cl Rb Rb Cl Pt Cl Cl Cl Cl Cl Rb O O O O Ta Gd Gd Ta O O O O O O O O Ta Gd Gd Ta O O O O O O O O Ta Gd Gd Ta O O O O O O O O Ta Gd Gd Ta O O O O O O O O Ta Gd Gd Ta O O O O O O O O Ta Gd Gd Ta O O O O O O O O Ta Gd Gd Ta O O O O O O O O Ta Gd Gd Ta O O O O O O O O Ta Gd Gd Ta O O O O O O O O Ta Gd Gd Ta O O O O O O O O Ta Gd Gd Ta O O O O O O O O Ta Gd Gd Ta O O O O", "substrate_atoms": 72, "positions_from_the_learned_potential_A": [[3.47, 13.91, 7.54], [3.47, 3.47, 7.23], [3.48, 3.47, 9.58], [1.81, 5.11, 9.61], [5.14, 1.83, 9.6], [1.82, 1.82, 9.61], [5.14, 5.12, 9.6], [3.48, 3.47, 11.91], [0.0, 3.47, 12.07], [3.48, 13.9, 12.12], [6.95, 13.91, 12.24], [0.0, 0.0, 14.57], [5.31, 1.65, 14.57], [1.65, 5.31, 14.57], [5.31, 5.31, 14.57], [1.65, 1.65, 14.57], [0.0, 0.0, 16.91], [3.48, 0.0, 17.03], [0.0, 3.48, 17.03], [3.48, 3.48, 17.16], [3.48, 3.48, 19.49], [1.83, 5.13, 19.49], [5.13, 1.83, 19.49], [1.83, 1.83, 19.49], [5.13, 5.13, 19.49], [3.49, 3.47, 21.83], [0.01, 3.46, 21.94], [3.47, 13.9, 22.02], [6.89, 13.91, 22.2], [0.03, 0.03, 24.53], [5.36, 1.72, 24.54], [1.71, 5.4, 24.38], [5.33, 5.25, 24.41], [1.75, 1.6, 24.38], [6.91, 6.9, 26.83], [0.24, 3.5, 26.44], [3.47, 6.95, 7.54], [3.47, 10.43, 7.23], [3.48, 10.43, 9.58], [1.81, 12.07, 9.61], [5.14, 8.79, 9.6], [1.82, 8.78, 9.61], [5.14, 12.08, 9.6], [3.48, 10.43, 11.91], [0.0, 10.43, 12.07], [3.48, 6.95, 12.12], [6.95, 6.95, 12.24], [0.0, 6.95, 14.57], [5.31, 8.6, 14.57], [1.65, 12.26, 14.57], [5.31, 12.26, 14.57], [1.65, 8.6, 14.57], [0.0, 6.95, 16.91], [3.48, 6.95, 17.03], [0.0, 10.43, 17.03], [3.48, 10.43, 17.16], [3.48, 10.43, 19.49], [1.83, 12.08, 19.49], [5.13, 8.78, 19.49], [1.83, 8.78, 19.49], [5.13, 12.08, 19.49], [3.47, 10.44, 21.83], [6.92, 10.44, 21.95], [3.46, 6.95, 21.97], [6.92, 6.96, 22.13], [6.92, 6.96, 24.43], [5.18, 8.52, 24.39], [1.61, 12.23, 24.44], [5.24, 12.39, 24.58], [1.59, 8.64, 24.39], [0.27, 13.91, 26.9], [6.78, 10.3, 26.42], [3.43, 8.21, 46.53], [0.39, 7.53, 46.01], [5.88, 5.07, 46.12], [5.22, 11.55, 45.71], [2.1, 8.61, 45.34], [3.85, 5.31, 45.29], [5.49, 9.09, 45.24], [0.33, 5.78, 45.21], [0.67, 10.0, 45.35], [3.42, 9.56, 44.34], [2.16, 6.96, 44.33], [5.43, 6.95, 44.25], [0.18, 5.31, 43.29], [3.81, 5.09, 43.1], [5.81, 9.67, 43.04], [1.59, 9.15, 42.4], [5.39, 6.41, 42.38], [3.69, 10.12, 42.24], [1.94, 6.72, 42.1], [0.25, 10.38, 42.0], [4.04, 7.61, 41.94], [6.79, 7.13, 41.36], [1.85, 11.64, 41.28], [5.48, 11.57, 41.1], [0.05, 9.84, 40.14], [3.68, 9.77, 39.96], [2.22, 7.33, 39.88], [4.97, 6.82, 39.25], [5.3, 11.01, 39.24], [0.11, 7.71, 39.11], [1.86, 11.36, 38.99], [3.62, 8.05, 38.86], [0.48, 5.29, 38.84], [3.22, 4.78, 38.22], [5.24, 9.29, 38.14], [1.91, 9.21, 37.96], [3.44, 7.49, 36.99], [0.11, 7.42, 36.81], [5.61, 4.98, 36.74], [4.87, 11.42, 36.11], [1.73, 8.65, 36.1], [3.5, 5.35, 35.97], [5.24, 9.0, 35.85], [0.05, 5.7, 35.71], [0.39, 9.89, 35.7], [3.13, 9.38, 35.08], [1.67, 6.94, 35.0], [5.3, 6.86, 34.82], [6.82, 5.13, 33.85], [3.52, 5.05, 33.72], [5.51, 9.55, 33.61], [1.3, 9.08, 33.01], [5.08, 6.31, 32.95], [3.4, 10.0, 32.92], [1.62, 6.66, 32.66], [6.91, 10.31, 32.6], [3.73, 7.52, 32.55], [6.45, 7.04, 31.89], [1.55, 11.59, 31.87], [5.22, 11.48, 31.71], [6.8, 9.75, 30.74], [3.34, 9.75, 30.74], [1.85, 7.26, 30.47], [4.58, 6.79, 29.57], [5.05, 10.97, 29.8], [6.66, 7.63, 29.64], [1.55, 11.32, 29.67], [3.21, 8.23, 29.59], [0.06, 5.07, 29.35], [6.47, 11.64, 28.88], [4.96, 9.27, 28.88], [1.96, 9.11, 28.52], [6.91, 1.25, 46.53], [3.87, 0.57, 46.01], [2.4, 12.02, 46.12], [1.75, 4.59, 45.71], [5.58, 1.66, 45.34], [0.38, 12.27, 45.29], [2.01, 2.14, 45.24], [3.81, 12.73, 45.21], [4.15, 3.04, 45.35], [6.9, 2.6, 44.34], [5.64, 0.01, 44.33], [1.95, 13.91, 44.25], [3.66, 12.26, 43.29], [0.33, 12.05, 43.1], [2.33, 2.71, 43.04], [5.06, 2.2, 42.4], [1.91, 13.36, 42.38], [0.22, 3.17, 42.24], [5.42, 13.67, 42.1], [3.73, 3.42, 42.0], [0.57, 0.66, 41.94], [3.31, 0.18, 41.36], [5.33, 4.69, 41.28], [2.01, 4.61, 41.1], [3.53, 2.89, 40.14], [0.21, 2.82, 39.96], [5.7, 0.38, 39.88], [1.49, 13.77, 39.25], [1.82, 4.05, 39.24], [3.59, 0.75, 39.11], [5.33, 4.4, 38.99], [0.14, 1.1, 38.86], [3.96, 12.25, 38.84], [6.7, 11.73, 38.22], [1.76, 2.34, 38.14], [5.39, 2.26, 37.96], [6.92, 0.53, 36.99], [3.59, 0.46, 36.81], [2.13, 11.93, 36.74], [1.4, 4.46, 36.11], [5.21, 1.7, 36.1], [0.02, 12.31, 35.97], [1.76, 2.05, 35.85], [3.53, 12.65, 35.71], [3.87, 2.94, 35.7], [6.61, 2.42, 35.08], [5.15, 13.89, 35.0], [1.82, 13.81, 34.82], [3.35, 12.09, 33.85], [0.04, 12.0, 33.72], [2.03, 2.61, 33.62], [4.77, 2.14, 33.0], [1.61, 13.27, 32.96], [6.88, 3.04, 32.91], [5.13, 13.6, 32.67], [3.42, 3.37, 32.61], [0.25, 0.57, 32.61], [3.0, 0.1, 31.93], [5.0, 4.64, 31.83], [1.72, 4.53, 31.73], [3.3, 2.82, 30.74], [6.89, 2.66, 30.76], [5.36, 0.28, 30.46], [1.17, 13.72, 29.71], [1.54, 3.97, 29.82], [3.2, 0.71, 29.74], [4.9, 4.34, 29.61], [6.71, 1.23, 29.51], [3.62, 12.13, 29.3], [2.88, 4.71, 28.85], [1.48, 2.28, 28.85], [5.39, 2.22, 28.58]], "relaxed_positions_A": [[3.47, 13.91, 7.54], [3.47, 3.47, 7.23], [3.48, 3.47, 9.58], [1.81, 5.11, 9.61], [5.14, 1.83, 9.6], [1.82, 1.82, 9.61], [5.14, 5.12, 9.6], [3.48, 3.47, 11.91], [0.0, 3.47, 12.07], [3.48, 13.9, 12.12], [6.95, 13.91, 12.24], [0.0, 0.0, 14.57], [5.31, 1.65, 14.57], [1.65, 5.31, 14.57], [5.31, 5.31, 14.57], [1.65, 1.65, 14.57], [0.0, 0.0, 16.91], [3.48, 0.0, 17.03], [0.0, 3.48, 17.03], [3.48, 3.48, 17.16], [3.48, 3.48, 19.49], [1.83, 5.13, 19.49], [5.13, 1.83, 19.49], [1.83, 1.83, 19.49], [5.13, 5.13, 19.49], [3.48, 3.47, 21.82], [0.01, 3.44, 21.93], [3.49, 13.89, 21.99], [6.92, 13.88, 22.14], [0.05, -0.02, 24.46], [5.38, 1.66, 24.47], [1.68, 5.34, 24.33], [5.31, 5.23, 24.36], [1.76, 1.57, 24.35], [6.89, 6.83, 26.76], [0.23, 3.44, 26.41], [3.47, 6.95, 7.54], [3.47, 10.43, 7.23], [3.48, 10.43, 9.58], [1.81, 12.07, 9.61], [5.14, 8.79, 9.6], [1.82, 8.78, 9.61], [5.14, 12.08, 9.6], [3.48, 10.43, 11.91], [0.0, 10.43, 12.07], [3.48, 6.95, 12.12], [6.95, 6.95, 12.24], [0.0, 6.95, 14.57], [5.31, 8.6, 14.57], [1.65, 12.26, 14.57], [5.31, 12.26, 14.57], [1.65, 8.6, 14.57], [0.0, 6.95, 16.91], [3.48, 6.95, 17.03], [0.0, 10.43, 17.03], [3.48, 10.43, 17.16], [3.48, 10.43, 19.49], [1.83, 12.08, 19.49], [5.13, 8.78, 19.49], [1.83, 8.78, 19.49], [5.13, 12.08, 19.49], [3.48, 10.43, 21.82], [6.93, 10.44, 21.94], [3.45, 6.94, 21.94], [6.92, 6.94, 22.08], [6.91, 6.92, 24.38], [5.2, 8.5, 24.35], [1.65, 12.19, 24.39], [5.28, 12.32, 24.49], [1.59, 8.59, 24.35], [0.24, 13.85, 26.82], [6.8, 10.26, 26.42], [3.43, 8.27, 46.59], [0.39, 7.59, 46.07], [5.88, 5.13, 46.17], [5.22, 11.61, 45.76], [2.1, 8.67, 45.39], [3.85, 5.37, 45.34], [5.49, 9.15, 45.29], [0.33, 5.83, 45.26], [0.67, 10.06, 45.4], [3.42, 9.62, 44.4], [2.16, 7.02, 44.38], [5.42, 7.01, 44.3], [0.18, 5.36, 43.34], [3.8, 5.15, 43.15], [5.81, 9.72, 43.09], [1.58, 9.21, 42.45], [5.38, 6.47, 42.43], [3.69, 10.18, 42.29], [1.94, 6.78, 42.15], [0.25, 10.43, 42.05], [4.04, 7.67, 41.99], [6.79, 7.19, 41.42], [1.85, 11.7, 41.33], [5.48, 11.63, 41.15], [0.05, 9.9, 40.19], [3.68, 9.83, 40.01], [2.22, 7.39, 39.93], [4.96, 6.87, 39.31], [5.3, 11.07, 39.29], [0.11, 7.77, 39.16], [1.85, 11.41, 39.04], [3.62, 8.11, 38.91], [0.48, 5.35, 38.9], [3.22, 4.84, 38.27], [5.24, 9.35, 38.19], [1.91, 9.27, 38.01], [3.44, 7.55, 37.05], [0.11, 7.48, 36.87], [5.61, 5.04, 36.79], [4.87, 11.47, 36.16], [1.73, 8.71, 36.15], [3.5, 5.41, 36.02], [5.24, 9.06, 35.9], [0.05, 5.76, 35.77], [0.39, 9.95, 35.75], [3.13, 9.44, 35.13], [1.67, 6.99, 35.05], [5.3, 6.92, 34.87], [6.82, 5.19, 33.9], [3.5, 5.12, 33.72], [5.52, 9.61, 33.64], [1.28, 9.13, 33.03], [5.09, 6.36, 32.99], [3.4, 10.05, 32.92], [1.63, 6.68, 32.72], [6.9, 10.36, 32.61], [3.76, 7.58, 32.58], [6.45, 7.06, 31.9], [1.56, 11.62, 31.89], [5.19, 11.49, 31.73], [6.79, 9.79, 30.75], [3.32, 9.78, 30.7], [1.89, 7.27, 30.52], [4.59, 6.81, 29.57], [5.06, 10.98, 29.8], [6.71, 7.66, 29.63], [1.56, 11.34, 29.67], [3.22, 8.23, 29.57], [0.1, 5.13, 29.33], [6.45, 11.66, 28.86], [4.96, 9.29, 28.86], [1.89, 9.03, 28.52], [6.91, 1.31, 46.59], [3.86, 0.63, 46.07], [2.4, 12.08, 46.17], [1.74, 4.65, 45.76], [5.58, 1.72, 45.39], [0.37, 12.33, 45.34], [2.01, 2.19, 45.29], [3.81, 12.79, 45.26], [4.15, 3.1, 45.4], [6.9, 2.66, 44.4], [5.64, 0.07, 44.38], [1.95, 13.96, 44.3], [3.66, 12.32, 43.34], [0.33, 12.11, 43.15], [2.33, 2.77, 43.09], [5.06, 2.26, 42.45], [1.91, 13.42, 42.43], [0.21, 3.22, 42.29], [5.42, 13.73, 42.15], [3.72, 3.48, 42.05], [0.56, 0.71, 41.99], [3.31, 0.24, 41.42], [5.33, 4.75, 41.33], [2.0, 4.67, 41.15], [3.53, 2.95, 40.19], [0.2, 2.88, 40.01], [5.7, 0.44, 39.93], [1.49, 13.83, 39.31], [1.82, 4.11, 39.29], [3.59, 0.81, 39.16], [5.33, 4.46, 39.04], [0.14, 1.16, 38.91], [3.96, 12.31, 38.9], [6.7, 11.79, 38.27], [1.76, 2.39, 38.19], [5.39, 2.32, 38.01], [6.91, 0.59, 37.05], [3.59, 0.52, 36.87], [2.13, 11.99, 36.79], [1.39, 4.52, 36.16], [5.21, 1.76, 36.15], [0.02, 12.37, 36.02], [1.76, 2.11, 35.9], [3.53, 12.71, 35.77], [3.87, 3.0, 35.75], [6.6, 2.48, 35.13], [5.15, 13.95, 35.05], [1.82, 13.87, 34.87], [3.34, 12.15, 33.9], [0.02, 12.07, 33.72], [2.04, 2.66, 33.64], [4.75, 2.18, 33.02], [1.62, 13.32, 33.0], [6.88, 3.09, 32.92], [5.13, 13.62, 32.72], [3.42, 3.42, 32.62], [0.28, 0.63, 32.62], [2.99, 0.13, 31.93], [5.02, 4.67, 31.87], [1.7, 4.53, 31.74], [3.3, 2.85, 30.74], [6.83, 2.73, 30.71], [5.4, 0.29, 30.5], [1.17, 13.74, 29.68], [1.55, 4.0, 29.82], [3.25, 0.74, 29.7], [4.94, 4.34, 29.62], [6.71, 1.24, 29.53], [3.64, 12.16, 29.3], [2.89, 4.74, 28.85], [1.46, 2.32, 28.84], [5.33, 2.13, 28.56]], "largest_force_eV_per_A": 0.059}, "notes_on_the_results": {"warnings": ["Rb₂PtCl₆'s bare levels, and so the dipole, are those of its partly filled plane, and may be far from a real surface's. So may the line-up, where the crystals hardly bond."]}, "run_times": ["structure search with the learned potential PET-MAD and D3 (216 atoms): 419 s on 16 vCPUs (Intel Xeon).", "r²SCAN+rVV10 potentials and edges of a bulk crystal in our DFT code (9 atoms): 17 s on 16 vCPUs (Intel Xeon).", "HSE06 band edges of a bulk crystal in our DFT code (9 atoms): 9 s on 16 vCPUs (AMD EPYC).", "r²SCAN+rVV10 potentials and edges of a bulk crystal in our DFT code (12 atoms): 5 s on 16 vCPUs (AMD EPYC).", "HSE06 band edges of a bulk crystal in our DFT code (12 atoms): 31 s on 16 vCPUs (AMD EPYC).", "r²SCAN+rVV10 relaxation of a slab in our DFT code, 2 runs (144 to 216 atoms): 667 to 3,688 s each on 16 vCPUs (Intel Xeon).", "r²SCAN+rVV10 single point of a slab in our DFT code, 2 runs (144 to 216 atoms): 495 to 1,522 s each on 16 vCPUs (AMD EPYC, Intel Xeon).", "r²SCAN+rVV10 relaxation of a slab in our DFT code (72 atoms): 96 s on 16 vCPUs (Intel Xeon).", "r²SCAN+rVV10 single point of a slab in our DFT code (72 atoms): 70 s on 16 vCPUs (Intel Xeon)."]}